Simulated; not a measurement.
{"formula": "Sc11Mg9Pt4", "space_group": "Cmmm", "property": "orbital make-up of the electronic states", "method": {"name": "r²SCAN, with Löwdin's projections of the states", "program": "our DFT code", "known_error": "In our tests on 61 crystals, our DFT code and VASP agreed within 0.05 eV on a centre and 1 point on a share nine times in ten, but another choice of orbitals often changes a share by 10 to 60% of itself, and typically moves a centre by 0.1 eV, or by 0.3 for an early metal's d and 0.7 for a metal's p."}, "notes": ["Our DFT code projects the states on free atoms' orbitals, made orthogonal by Löwdin's method, and our own script averages over energy, so counts and shares are approximate.", "A shell's centre is the mean energy of the middle 80% of its filled states, over all its element's atoms, and its marks are the means around their 10% and 90% points. Its count includes its share of the bonds, so a formally empty shell has one too.", "Energies are from the Fermi level, and states are counted down to −12 eV, or −17 for Sc 3d. A shell may have gaps between its marks, so its centre is a mean and needn't be a level. Weight in a distant band can pull a mark far out, and the centre too.", "Densities of states are of both spins, and are converged to about 5%, except beside narrow peaks and in dips. Those at the Fermi level are averaged over about 0.1 eV, so beside a steep edge they take in its tail.", "The rest of the states lies in shells that aren't named, such as most elements' outer s, or in no orbital, as between the atoms. Most metals' empty p shells aren't projected on, so their neighbours' counts and shares take in part of that weight.", "The d shell of Sc is wide enough to take in part of the neighbours' states, so its weight in the filled states and at the Fermi level can be too high.", "These states are calculated without spin–orbit coupling, which would split Pt 5d."], "caution": "The crystal's structure or ground state is in some doubt; see the notes after the results.", "structure": {"cell": {"a": 14.141, "b": 21.296, "c": 3.428}, "sites": [["Sc", "2a", 0, 0, 0], ["Sc", "4g", 0.3103, 0, 0], ["Sc", "4i", 0, 0.1545, 0], ["Sc", "4i", 0, 0.3718, 0], ["Sc", "8p", 0.2529, 0.3308, 0], ["Mg", "2c", 0.5, 0, 0.5], ["Mg", "8q", 0.1072, 0.2593, 0.5], ["Mg", "8q", 0.1461, 0.0721, 0.5], ["Pt", "8q", 0.1497, 0.399, 0.5]], "relaxed_in": "r²SCAN", "starting_structure": "a guess, made by putting other elements into a known structure and scaling its cell"}, "values": {"filled_shells": {"Sc 3d": {"electrons_per_atom": 2.0, "centre_eV": -1.44, "lower_mark_eV": -4.1, "upper_mark_eV": -0.1}, "Pt 5d": {"electrons_per_atom": 9.1, "centre_eV": -3.81, "lower_mark_eV": -4.5, "upper_mark_eV": -2.8}}, "states_at_the_fermi_level_per_eV_per_atom": 0.91, "mean_states_per_eV_per_atom_in_ranges_from_the_fermi_level": {"−1.5 to 0 eV": 0.64, "−0.3 to 0 eV": 0.88, "0 to 0.3 eV": 0.8, "0 to 1.5 eV": 0.78}, "shares_at_the_fermi_level_percent": {"Sc 3d": 67, "Pt 5d": 2, "the rest": 31}, "states_at_the_fermi_level_per_eV_per_atom_of_its_element": {"Sc 3d": 1.31, "Pt 5d": 0.12}}, "ground_state": {"method": "r²SCAN", "program": "our DFT code", "energy_above_hull_meV_per_atom": 12, "magnetic_order": "ferromagnetic", "kind_of_order_is_decided_in_this_method": false}, "notes_on_the_results": {"notes": ["Within 1.5 eV of the Fermi level the density of states, per eV and atom and averaged over about 0.1 eV, is highest (1.24) at the upper end of that range. Within 1.5 eV of the Fermi level it is lowest (0.39) at −1.35 eV.", "The remaining notes are on the crystal's structure and ground state.", "The magnetic order is undecided, since the lowest states are too close to rank with confidence. DFT often gives a metal weak moments that the real one lacks, so this one's may not be real."]}, "run_times": {"this_property": ["Our DFT code, r²SCAN single point with density of states (24 atoms, 90 k-points, 684-point k-mesh for the density of states, spin-polarised): 5.8 min on 16 vCPUs (Intel Xeon)."]}}